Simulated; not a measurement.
{"reaction": "GeH2F2 + HF → GeHF3 + H2", "what": "Protolysis in the gas: the F of HF takes the place of H on Ge, and that leaves with its H.", "about": "One reaction of two uncharged molecules in the gas. The first is a precursor for atomic layer or chemical vapour deposition, a fragment of one or the product of its earlier exchanges, and the other a co-reactant, etchant, by-product or radical that it may meet. Such reactions run where doses overlap, and are only analogues of those on a surface. The reaction was listed by rule, so the same pair may react faster in another way, and its molecules may never have been made. Each is taken as a monomer, though some, such as BH3 and many of Al's, dimerise. Formulas show which atoms are joined, and no multiple bonds.", "method": {"program": "PySCF 2.15.1, in Gaussian basis sets with density fitting. Elements beyond Kr have scalar-relativistic core potentials, and lighter ones no relativity.", "search": "The learned potential OrbMol-v2 searched each molecule's shapes, conformers and spins. It sought the path from random guesses with the bonds half made, and by drawing the free molecules together, and followed each saddle down on both sides. Isomers of one complex are taken to interconvert freely.", "structures": "The lowest few forms of each molecule and the lowest path's saddles were relaxed in ωB97X-D3(BJ), in def2-TZVP with def2-SVP on C and H. So were that path's intermediates, and the reactants' complex and the deepest one where the potential binds them by over 34 kJ/mol, in one whole spin. That functional also gave the harmonic vibrations (by finite differences), the dipoles, the Mayer bond orders and the Hirshfeld charges, whose free atoms are spherical, spin-restricted Hartree–Fock ones.", "energies": "Single points on those structures in def2-TZVPD, with no counterpoise correction. ωB97M-V is the main method, and each molecule has the spin that is lowest in it. Open shells are unrestricted, and so is a singlet saddle, pair's complex or molecule with a partly filled d shell, where ωB97X-D3(BJ) finds that lower. Those states were tested for stability only in that functional, from which the others start. The d⁰ molecules of Cr, Ru and Os were tested too, unless a doubt says otherwise, but are taken as open shells only where all four functionals prefer that by 8 kJ/mol or more, since exact exchange favours it. Other singlet molecules are restricted and untested. r²SCAN has no exact exchange, and usually puts barriers too low. Spin–orbit coupling is left out, but for the levels of free O, OH and halogen atoms, which are from separate first-order PBE0 runs in our DFT code.", "CCSD(T)": "On restricted Hartree–Fock orbitals with a frozen core, in def2-TZVPP, plus MP2's change on going to def2-QZVPP. It isn't extrapolated to a complete basis. Transition metals' outer s and p shells, and the d shells of Ga to Br and In to I, are correlated in these valence bases with no counterpoise correction, which overbinds their saddles and complexes (by up to 26 kJ/mol, or 39%, in a few tests in MP2).", "thermal_terms": "Ideal gases at 1 bar, of rigid rotors with unscaled harmonic vibrations, each in one conformer. The entropy of modes under about 100 cm⁻¹ is damped by Grimme's formula. All the methods share these terms.", "rates": "Transition-state theory from the free reactants over each saddle, with Eckart's tunnelling. That is in series with their meeting, as hard spheres 5 Å across, and with the products' parting, by detailed balance with such a meeting (or for a single product, with its falling apart at kT/h). They're forward rates, in the limit of high pressure, with any complex in a steady state. An error of 10 kJ/mol changes one eightfold at 300 °C. The shared entropies' error can be tenfold too, and isn't in the spread."}, "known_errors": ["Against measurements on small molecules, ωB97M-V missed three of our five marks. Its reaction enthalpies are off by 7 kJ/mol on average (8%) in 27 cases with no transition metal, which passed, and by 20 (24%) in 14 with one, which missed. Its 16 rates of abstraction are off threefold on average, which passed. Its 12 other rates are off twentyfold, and their changes between like cases by 106%, which missed. The worst are its only two of transition metals: Ti(NMe2)4 with NH3 is ten million times too slow, for no known reason, and Fe(CO)4 with H2, which changes spin, 20,000 times too fast. Its 20 activation energies are off by 7 kJ/mol (42%), which missed. In that order CCSD(T), which lacks that Ti case, is off by 6%, 16%, elevenfold, eightfold and 21%. Four more cases have no calculated rate. Nearly all the rates are of silanes and germanes, and none is of Mo, W, Ru, Rh or Ir, nor of an exchange between centres, a silylation, an addition to an oxo or a transfer of O.", "In 47 random cases with a rate, most of them small, a separate search from other random starts gave one over ten times higher in 1 (2%), by 300,000 times, and over ten times lower in 2.", "DFT refines only the potential's lowest saddle for a stage, unless that fails. "], "molecules": {"GeH2F2": {"spin": "singlet", "reacting_bonds": ["Ge–H 1.53 Å, order 0.93"], "charges_e": ["Ge +0.55"], "dipole_D": 2.64, "symmetry_number": 2}, "HF": {"spin": "singlet", "reacting_bonds": ["H–F 0.93 Å, order 0.97"], "dipole_D": 1.9, "symmetry_number": 1}, "GeHF3": {"spin": "singlet", "reacting_bonds": ["Ge–F 1.71 Å, order 1.02"], "charges_e": ["Ge +0.66"], "dipole_D": 2.47, "symmetry_number": 3}, "H2": {"spin": "singlet", "reacting_bonds": ["H–H 0.76 Å, order 1.00"], "dipole_D": 0.0, "symmetry_number": 2}}, "reaction_enthalpy_at_298_K_kJ_mol": {"ωB97M-V": -58.2, "PW6B95-D3(BJ)": -58.4, "PBE0-D3(BJ)": -51.8, "r²SCAN-D4": -67.4, "CCSD(T)": -57.8, "range": "15.6 kJ/mol, 27% of their mean size", "signs": "agree"}, "of_which_zero_point_kJ_mol": -12.2, "reaction_entropy_at_298_K_J_mol_K": -25.7, "ωB97M-V_reaction_free_energy_at_1_bar_kJ_mol": {"100 °C": -48.6, "200 °C": -46.4, "300 °C": -44.4, "400 °C": -42.5}, "paths": [{"whole_spin": "singlet", "tries": 192, "path": "The lowest found. A lower one may exist.", "stages": [{"saddle_between": "the reactants' complex and the products' complex, by descents in DFT", "imaginary_mode_cm-1": "1149i", "enthalpy_over_the_free_reactants_at_298_K_kJ_mol": {"ωB97M-V": 133.6, "PW6B95-D3(BJ)": 133.5, "PBE0-D3(BJ)": 128.0, "r²SCAN-D4": 112.5, "CCSD(T)": 146.0, "range": "33.5 kJ/mol, 26% of their mean size", "signs": "agree"}, "of_which_zero_point_kJ_mol": -1.6, "entropy_at_298_K_J_mol_K": -128.4, "parting": ["Ge–H 1.78 Å, order 0.46", "H–F 1.24 Å, order 0.33"], "forming": ["Ge–F 1.98 Å, order 0.51", "H–H 0.96 Å, order 0.47"], "other_bonds_between_the_two": ["Ge–H 1.86 Å, order 0.19"], "charge_on_the_first_reactants_atoms_e": 0.1, "structure_Å": "F 0.00 0.00 0.00; Ge -0.34 1.71 0.03; H -0.69 1.37 1.74; H 0.94 2.35 -0.46; F -1.74 1.75 -0.95; F -0.92 3.34 0.99; H -0.89 2.31 1.70"}]}], "rates": {"°C": [100, 200, 300, 400], "log10_rate_constant_cm3_per_molecule_and_s": {"ωB97M-V": [-31.4, -27.5, -24.8, -23.0], "PW6B95-D3(BJ)": [-31.4, -27.5, -24.8, -22.9], "PBE0-D3(BJ)": [-30.6, -26.8, -24.3, -22.5], "r²SCAN-D4": [-28.5, -25.1, -22.9, -21.3], "CCSD(T)": [-33.1, -28.8, -26.0, -23.9], "range": [4.6, 3.7, 3.1, 2.6]}, "ωB97M-V_log10_chance_per_collision": [-22.1, -18.2, -15.7, -13.8], "ωB97M-V_limited_at_300_°C_by": "a saddle", "ωB97M-V_tunnelling_factor_at_the_highest_saddle": [2.7, 1.8, 1.5, 1.3]}, "run_times": ["search over shapes, conformers and spins, with the learned potential OrbMol-v2, 4 runs (2 to 5 atoms): 12 to 13 s each on 4 vCPUs (AMD EPYC, Intel Xeon).", "ωB97X-D3(BJ) relaxations and vibrations, and single points in four functionals, in PySCF, 4 runs (2 to 5 atoms): 8 to 80 s each on 4 vCPUs (AMD EPYC).", "search for a reaction's path, with the learned potential OrbMol-v2, 2 runs (7 atoms): 141 to 212 s each on 16 vCPUs (AMD EPYC).", "ωB97X-D3(BJ) saddle search and vibrations, and single points in four functionals, in PySCF (7 atoms): 336 s on 8 vCPUs (AMD EPYC).", "CCSD(T) in a triple-zeta basis, and MP2 in that and a quadruple-zeta one, in PySCF, 2 runs (5 to 7 atoms): 130 to 140 s each on 8 vCPUs (AMD EPYC).", "CCSD(T) in a triple-zeta basis, and MP2 in that and a quadruple-zeta one, in PySCF, 3 runs (2 to 5 atoms): 4 to 74 s each on 4 vCPUs (AMD EPYC)."]}